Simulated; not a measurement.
{"series": "Zn clusters on Ru(0001)", "what_changes": "the number of atoms", "about": "These values are gathered from the members' own records, and the series may have further members that aren't given here. A pair of members is compared in the methods that have both. The methods disagree on it if two put it in opposite orders, each by more than any stated margin, and it's otherwise too close to tell if one is within that margin. Signs are counted likewise. A percentage is null where the mean size is within the margin. Agreement between methods doesn't show that they're right.", "quantities": [{"quantity": "heaped less flat, for the whole cluster (positive if flat is lower), in eV", "methods_and_checks": ["Slab DFT in our DFT code, on the lowest flat and heaped clusters that a search with learned potentials and DFT found. Each semilocal method relaxed those, and any hybrid's or VASP's values are single points. A positive binding is a gain. One that breaks or much stretches a bond of the slab counts as reacted, and is used only where no other was found, or where most clusters react. A cluster is heaped if an atom sits on top of others, or stands over 1.2 Å above one and clearly further from the slab, so an upright one counts. Any other is called flat, and can be tilted, puckered or even three-dimensional. Either may be a saddle. This method missed our own marks against measurements. In r²SCAN+rVV10, dimers' binding on metals had a median error of 47% (0.09 eV; always guessing the measured median gives 34%), too strong in 6 of 14, with the right sign in 10 of 11 changes over 0.1 eV. Lone atoms' binding, nearly all on metals, had a median error of 26% (0.53 eV; always guessing the measured median gives 15%), too strong in 21 of 26, with the right sign in 48 of 62 changes over 0.1 eV. Whether the flat cluster of six is the lower gave the observed wetting in 50 of 59 pairs, and wrongly said 'wets' in 9 and 'does not wet' in 0, while guessing that metals alone are wetted gets 50. No nitride, silica or passivated face was among these. The search can miss a form's lowest cluster, and the slab, its mesh or a sheet's cell can be too small. A search of twice the effort from another seed, on 25 random pairs whose surface mostly stays intact, ended over 0.1 eV lower for 8 of 129 structures and as much higher for 1 (by at most 1.2 eV, or 11% of that one's binding against free atoms). It found 6 forms that the first hadn't, and missed 3. With a denser mesh (and a metal one layer thicker) or a wider sheet, the binding per atom of 12 clusters of four against free atoms moved by at most 0.09 eV (2%). Heaped less flat moved by at most 0.11 eV (10% of its mean size), but for one case whose new search missed the lowest heap, by 2.0 eV."], "members": [{"member": "2 atoms", "note": "Its own record lists doubts.", "r²SCAN+rVV10": 1.42, "RPBE": 0.86, "PBEsol": 1.36}, {"member": "4 atoms", "note": "Its own record lists doubts.", "r²SCAN+rVV10": 1.06, "RPBE": 0.75, "PBEsol": 0.98}, {"member": "5 atoms", "note": "Its own record lists doubts.", "r²SCAN+rVV10": 0.7, "RPBE": 0.48, "PBEsol": 0.68}, {"member": "6 atoms", "note": "Its own record lists doubts.", "r²SCAN+rVV10": 1.08, "RPBE": 0.8, "PBEsol": 1.03}], "agreement": {"margin": 0.05, "all methods": {"on_each_member's_sign": {"agree": 4, "disagree": 0}, "on_each_pair's_order": {"agree": 5, "disagree": 0, "too_close_to_tell": 1}}, "RPBE against r²SCAN+rVV10": {"on_each_member's_sign": {"agree": 4, "disagree": 0}, "on_each_pair's_order": {"agree": 5, "disagree": 0, "too_close_to_tell": 1}, "mean_difference": -0.343, "mean_absolute_difference_as_percent_of_the_mean_size": 32.2, "mean_absolute_difference_in_changes_between_members_as_percent_of_their_mean_size": 48.2}, "PBEsol against r²SCAN+rVV10": {"on_each_member's_sign": {"agree": 4, "disagree": 0}, "on_each_pair's_order": {"agree": 5, "disagree": 0, "too_close_to_tell": 1}, "mean_difference": -0.0525, "mean_absolute_difference_as_percent_of_the_mean_size": 4.9, "mean_absolute_difference_in_changes_between_members_as_percent_of_their_mean_size": 8.7}}}, {"quantity": "binding of the last atom, against a lone adatom, in eV", "methods_and_checks": ["Slab DFT in our DFT code, on the lowest flat and heaped clusters that a search with learned potentials and DFT found. Each semilocal method relaxed those, and any hybrid's or VASP's values are single points. A positive binding is a gain. One that breaks or much stretches a bond of the slab counts as reacted, and is used only where no other was found, or where most clusters react. A cluster is heaped if an atom sits on top of others, or stands over 1.2 Å above one and clearly further from the slab, so an upright one counts. Any other is called flat, and can be tilted, puckered or even three-dimensional. Either may be a saddle. This method missed our own marks against measurements. In r²SCAN+rVV10, dimers' binding on metals had a median error of 47% (0.09 eV; always guessing the measured median gives 34%), too strong in 6 of 14, with the right sign in 10 of 11 changes over 0.1 eV. Lone atoms' binding, nearly all on metals, had a median error of 26% (0.53 eV; always guessing the measured median gives 15%), too strong in 21 of 26, with the right sign in 48 of 62 changes over 0.1 eV. Whether the flat cluster of six is the lower gave the observed wetting in 50 of 59 pairs, and wrongly said 'wets' in 9 and 'does not wet' in 0, while guessing that metals alone are wetted gets 50. No nitride, silica or passivated face was among these. The search can miss a form's lowest cluster, and the slab, its mesh or a sheet's cell can be too small. A search of twice the effort from another seed, on 25 random pairs whose surface mostly stays intact, ended over 0.1 eV lower for 8 of 129 structures and as much higher for 1 (by at most 1.2 eV, or 11% of that one's binding against free atoms). It found 6 forms that the first hadn't, and missed 3. With a denser mesh (and a metal one layer thicker) or a wider sheet, the binding per atom of 12 clusters of four against free atoms moved by at most 0.09 eV (2%). Heaped less flat moved by at most 0.11 eV (10% of its mean size), but for one case whose new search missed the lowest heap, by 2.0 eV."], "members": [{"member": "2 atoms", "note": "Its own record lists doubts.", "r²SCAN+rVV10": 0.02, "RPBE": -0.04, "PBEsol": 0.01}, {"member": "3 atoms", "note": "Its own record lists doubts.", "r²SCAN+rVV10": 0.17, "RPBE": 0.06, "PBEsol": 0.16}, {"member": "4 atoms", "note": "Its own record lists doubts.", "r²SCAN+rVV10": 0.1, "RPBE": 0.04, "PBEsol": 0.07}, {"member": "5 atoms", "note": "Its own record lists doubts.", "r²SCAN+rVV10": 0.31, "RPBE": 0.1, "PBEsol": 0.3}, {"member": "6 atoms", "note": "Its own record lists doubts.", "r²SCAN+rVV10": 0.37, "RPBE": 0.21, "PBEsol": 0.35}], "agreement": {"margin": 0.05, "all methods": {"on_each_member's_sign": {"agree": 3, "disagree": 0, "too_close_to_tell": 2}, "on_each_pair's_order": {"agree": 7, "disagree": 0, "too_close_to_tell": 3}}, "RPBE against r²SCAN+rVV10": {"on_each_member's_sign": {"agree": 3, "disagree": 0, "too_close_to_tell": 2}, "on_each_pair's_order": {"agree": 8, "disagree": 0, "too_close_to_tell": 2}, "mean_difference": -0.12, "mean_absolute_difference_as_percent_of_the_mean_size": 61.9, "mean_absolute_difference_in_changes_between_members_as_percent_of_their_mean_size": 44.0}, "PBEsol against r²SCAN+rVV10": {"on_each_member's_sign": {"agree": 4, "disagree": 0, "too_close_to_tell": 1}, "on_each_pair's_order": {"agree": 9, "disagree": 0, "too_close_to_tell": 1}, "mean_difference": -0.016, "mean_absolute_difference_as_percent_of_the_mean_size": 8.2, "mean_absolute_difference_in_changes_between_members_as_percent_of_their_mean_size": 5.5}}}, {"quantity": "energy per atom over the bulk metal, in eV", "methods_and_checks": ["Slab DFT in our DFT code, on the lowest flat and heaped clusters that a search with learned potentials and DFT found. Each semilocal method relaxed those, and any hybrid's or VASP's values are single points. A positive binding is a gain. One that breaks or much stretches a bond of the slab counts as reacted, and is used only where no other was found, or where most clusters react. A cluster is heaped if an atom sits on top of others, or stands over 1.2 Å above one and clearly further from the slab, so an upright one counts. Any other is called flat, and can be tilted, puckered or even three-dimensional. Either may be a saddle. This method missed our own marks against measurements. In r²SCAN+rVV10, dimers' binding on metals had a median error of 47% (0.09 eV; always guessing the measured median gives 34%), too strong in 6 of 14, with the right sign in 10 of 11 changes over 0.1 eV. Lone atoms' binding, nearly all on metals, had a median error of 26% (0.53 eV; always guessing the measured median gives 15%), too strong in 21 of 26, with the right sign in 48 of 62 changes over 0.1 eV. Whether the flat cluster of six is the lower gave the observed wetting in 50 of 59 pairs, and wrongly said 'wets' in 9 and 'does not wet' in 0, while guessing that metals alone are wetted gets 50. No nitride, silica or passivated face was among these. The search can miss a form's lowest cluster, and the slab, its mesh or a sheet's cell can be too small. A search of twice the effort from another seed, on 25 random pairs whose surface mostly stays intact, ended over 0.1 eV lower for 8 of 129 structures and as much higher for 1 (by at most 1.2 eV, or 11% of that one's binding against free atoms). It found 6 forms that the first hadn't, and missed 3. With a denser mesh (and a metal one layer thicker) or a wider sheet, the binding per atom of 12 clusters of four against free atoms moved by at most 0.09 eV (2%). Heaped less flat moved by at most 0.11 eV (10% of its mean size), but for one case whose new search missed the lowest heap, by 2.0 eV."], "members": [{"member": "2 atoms", "note": "Its own record lists doubts.", "r²SCAN+rVV10": -0.39, "RPBE": -0.47, "PBEsol": -0.4}, {"member": "3 atoms", "note": "Its own record lists doubts.", "r²SCAN+rVV10": -0.45, "RPBE": -0.49, "PBEsol": -0.45}, {"member": "4 atoms", "note": "Its own record lists doubts.", "r²SCAN+rVV10": -0.45, "RPBE": -0.5, "PBEsol": -0.45}, {"member": "5 atoms", "note": "Its own record lists doubts.", "r²SCAN+rVV10": -0.5, "RPBE": -0.52, "PBEsol": -0.5}, {"member": "6 atoms", "note": "Its own record lists doubts.", "r²SCAN+rVV10": -0.54, "RPBE": -0.55, "PBEsol": -0.54}], "agreement": {"margin": 0.04, "all methods": {"on_each_member's_sign": {"agree": 5, "disagree": 0}, "on_each_pair's_order": {"agree": 4, "disagree": 0, "too_close_to_tell": 6}}, "RPBE against r²SCAN+rVV10": {"on_each_member's_sign": {"agree": 5, "disagree": 0}, "on_each_pair's_order": {"agree": 4, "disagree": 0, "too_close_to_tell": 6}, "mean_difference": -0.04, "mean_absolute_difference_as_percent_of_the_mean_size": 8.6, "mean_absolute_difference_in_changes_between_members_as_percent_of_their_mean_size": 48.6}, "PBEsol against r²SCAN+rVV10": {"on_each_member's_sign": {"agree": 5, "disagree": 0}, "on_each_pair's_order": {"agree": 8, "disagree": 0, "too_close_to_tell": 2}, "mean_difference": -0.002, "mean_absolute_difference_as_percent_of_the_mean_size": 0.4, "mean_absolute_difference_in_changes_between_members_as_percent_of_their_mean_size": 5.7}}}]}